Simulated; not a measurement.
{"material": "I4₁md NbAs(103) on I4/mmm Bi₂O₂Te(101)", "family": "metals on semiconductors and insulators", "design": {"substrate": "Bi2O2Te", "film": "NbAs", "fit": 1}, "method": "One abrupt interface between two stoichiometric slabs in vacuum, at 0 K, with the film strained to the substrate. Indices are on the axes of each space group's standard setting. Each crystal was relaxed beforehand in r²SCAN+rVV10 in VASP. The learned potential PET-MAD ranked its faces and endings, and with D3 chose the arrangement, and but for magnetic metals and some other magnets set the film's thinning and inner displacements and each slab's far face, which DFT holds as they are. r²SCAN+rVV10 in our DFT code (PAW, 480 eV, dipole correction) relaxed up to 6 Å on each side of the interface, and the same atoms of each slab alone, for up to three pairs of endings. The values are those of the pair with the highest work of separation less the cost of its two cuts, which is the potential's less what the bare slabs gain in DFT. Band edges are those of the unstrained bulk crystals in HSE06, plus any spin–orbit shift, lined up by the atoms' potentials in each slab's middle, and followed to the interface along any field there. The spin–orbit shifts of Bi₂O₂Te are HSE06's own, on that build. They're how far the whole zone's edges move, against the mean potential, when the coupling is turned on.", "check_against_measurements": {"summary": "The barriers were compared with published measurements on 249 pairs, whatever face was measured and with a pair's two barriers related by its measured gap, and were 0.45 eV off for electrons and 0.53 for holes (root mean square), with the largest misses on wide gaps. Their differences between two substrates under one metal beat predicting none, though for electrons only narrowly without the gaps of over 5 eV, but those between two metals on one substrate didn't: they were 0.44 eV off against 0.38, though 70% of those measured at 0.2 eV or more had the right sign. The works were compared with those of 62 pairs, mostly from liquid drops on ceramics or glass and then raised by 28% (the median by which the solid metals' calculated surface energies exceed their liquids' measured surface tensions), and were 0.76 J/m² too high on average, most of all on nitrides, SiC and diamond, and their differences were worse than predicting none (1.04 against 0.54 J/m²). The dipole is unchecked. Where two metals' barriers were calculated to differ by 0.65 eV or more, the measured difference was typically a third of that, so a ranking of metals is the calculation's, and may not hold in real contacts. The 25 electron barriers that were calculated at 0.6 eV or less, with 1.5 eV or more for holes, were 0.5 eV too low on average. About a fifth of the library was added after this comparison: most of its magnets, ordered alloys and semimetals, every crystal of over 24 atoms, and those with Pr, Nd or a noble gas. Eleven electron barriers with those metals, seven of them Cr's, were then 0.77 eV off, or 0.43 without Cr on BN, which was 2.2 eV too low. Three more were stopped unfinished.", "properties": {"electron barrier": {"bar": "missed, with an error in a change of substrate of 0.63 eV, against a bar of 0.40 and 1.31 for predicting no change", "least_change_taken_as_resolved": "0.65 eV"}, "hole barrier": {"bar": "missed, with an error in a change of substrate of 0.80 eV, against a bar of 0.40 and 1.71 for predicting no change", "least_change_taken_as_resolved": "0.8 eV"}}, "failed": {"a barrier's change between two metals on one substrate": "an error of 0.44 eV, against a bar of 0.40 and 0.38 for predicting no change", "work of separation": "an error in a change of 1.04 J/m², against a bar of 0.45 and 0.54 for predicting no change"}}, "known_limit": "Against measurements of liquid metals on crystals with a gap, this method's works of separation did worse than predicting no change. They are those of ideal, clean faces, and can be many times the measured ones, above all on diamond, SiC and nitrides. Our DFT code often warns that a k-mesh, which is shifted off Γ, lacks the crystal's symmetry. For 107 bulk crystals with that warning, the HSE06 gaps were within 0.1 eV of VASP's. Its effect on the slabs is untested.", "warnings": ["Nothing tests how far the two crystals would react in time, or whether this interface could be grown. Other faces, endings or oxygen contents can give very different values."], "caution": "Some of these results are doubtful; see the notes after them.", "substrate": {"formula": "Bi2O2Te", "space_group": "I4/mmm", "lattice_lengths_A": [3.98, 3.98, 12.696], "face": "(101)", "cells_in_the_ending": 1, "outer_planes_before_relaxing": "Bi, O at 0.4 Å, Te at 1.3 Å, O at 2.3 Å", "on_the_relaxed_bare_face": "each element's outermost atom lies at a depth of 0.0 Å for Bi, 0.2 Å for O and 0.9 Å for Te", "hse06_gap_eV": 0.1, "r2scan_rvv10_gap_without_spin_orbit_coupling_eV": 0.18, "spin_orbit_coupling_included": true, "bare_ionisation_energy_eV": 4.17, "bare_electron_affinity_eV": 4.07}, "film": {"formula": "NbAs", "space_group": "I4_1md", "lattice_lengths_A": [3.454, 3.454, 11.718], "face": "(103)", "cells_in_the_ending": 1, "outer_planes_before_relaxing": "As, NbAs at 0.7 Å, Nb at 1.3 Å, As at 2.6 Å", "on_the_relaxed_bare_face": "each element's outermost atom lies at a depth of 0.0 Å for As and 0.9 Å for Nb", "note": "The lattice lengths are the unstrained crystal's, and the bare levels the strained film's.", "bare_work_function_eV": 4.9}, "fit": "2 cells of NbAs(103) on 2 of Bi₂O₂Te(101), with [010] along [1-1-1], in 53.0 Å² and 100 atoms; the film is strained by +2.9% and −4.7% in the plane and +0.8% along its normal", "values": {"electron_barrier_eV": null, "hole_barrier_eV": null, "work_of_separation_J_per_m2": 0.57, "shortest_distance_across_A": 2.78, "interface_dipole_eV": null}, "standard_errors": {"electron_barrier_eV": null, "hole_barrier_eV": null, "interface_dipole_eV": null}, "definitions": {"electron_barrier_eV": "The substrate's conduction edge less the Fermi level.", "hole_barrier_eV": "The Fermi level less the substrate's valence edge.", "work_of_separation_J_per_m2": "The energy to part the interface into two relaxed slabs, with the film still strained.", "shortest_distance_across_A": "The shortest distance between an atom of the substrate and one of the film.", "interface_dipole_eV": "How far joining raises the film's levels against the substrate's, from where a common vacuum level puts them.", "standard_errors": "Rough allowances for tied endings, a field in a slab, charge in r²SCAN's bands or a semimetal's gap on the k-mesh. They aren't statistical, and leave out the method's own error."}, "search": ["the learned potential PET-MAD, with D3's dispersion, relaxed 32 placings, and has a work of separation of 0.79 J/m² for this one", "Bi₂O₂Te ends, before relaxing and in one cell of its face, in Bi, O at 0.4 Å, Te at 1.3 Å, O at 2.3 Å", "NbAs ends, before relaxing and in one cell of its face, in As, NbAs at 0.7 Å, Nb at 1.3 Å, As at 2.6 Å"], "other_endings": [], "bonding": "shortest distance across 2.78 Å (As–O, the film's atom first); contacts within 1.17 times their covalent radii and 0.7 Å of both atoms' shortest: Nb–Te 1.9 per nm² at 2.96 Å, Nb–Bi 1.9 per nm² at 3.17 Å", "structure": {"cell_A": [[1.99, 6.653, 0.0], [-7.959, 0.0, 0.0], [0.0, 0.0, 48.0]], "symbols": "Bi O Te O Bi Bi O Te O Bi Bi O Te O Bi Bi O Te O Bi Bi O Te O Bi Bi O Te O Bi Bi O Te O Bi Bi O Te O Bi Bi O Te O Bi Bi O Te O Bi Bi O Te O Bi Bi O Te O Bi Nb Nb As As Nb Nb As As Nb Nb As As Nb Nb As As Nb Nb As As Nb Nb As As Nb Nb As As Nb Nb As As Nb Nb As As Nb Nb As As", "substrate_atoms": 60, "positions_from_the_learned_potential_A": [[-3.99, 1.5, 6.55], [-1.99, 2.65, 6.81], [-3.98, 5.94, 7.48], [-3.98, 2.26, 8.6], [-1.99, 3.42, 8.83], [-3.98, 0.48, 10.15], [-1.99, 1.7, 10.46], [-3.98, 4.76, 11.39], [-3.98, 1.14, 12.34], [-1.99, 2.31, 12.71], [-1.99, 6.02, 13.87], [-1.99, 0.54, 14.24], [-3.98, 3.57, 15.19], [-1.99, 6.6, 16.14], [-1.99, 1.12, 16.5], [-1.99, 4.83, 17.67], [-3.98, 6.0, 18.04], [-3.98, 2.38, 18.98], [-1.99, 5.41, 19.93], [-3.98, 6.58, 20.3], [-1.99, 3.64, 21.47], [-3.98, 4.81, 21.83], [-3.99, 1.19, 22.81], [-2.0, 4.3, 23.73], [-4.03, 5.44, 24.0], [-1.94, 2.63, 25.3], [-4.0, 3.7, 25.55], [-4.16, 0.44, 27.7], [-1.93, 3.49, 27.28], [-3.89, 4.52, 27.66], [-0.01, 1.5, 6.55], [-5.97, 2.65, 6.81], [0.0, 5.94, 7.48], [-0.0, 2.26, 8.6], [-5.97, 3.42, 8.83], [-0.0, 0.48, 10.15], [-5.97, 1.7, 10.46], [0.0, 4.76, 11.39], [0.0, 1.14, 12.34], [-5.97, 2.31, 12.71], [-5.97, 6.02, 13.87], [-5.97, 0.54, 14.24], [0.0, 3.57, 15.19], [-5.97, 6.6, 16.14], [-5.97, 1.12, 16.5], [-5.97, 4.83, 17.67], [0.0, 6.0, 18.04], [0.0, 2.38, 18.98], [-5.97, 5.41, 19.93], [0.0, 6.58, 20.3], [-5.97, 3.64, 21.47], [0.0, 4.81, 21.83], [-0.01, 1.2, 22.74], [-5.97, 4.29, 23.68], [0.08, 5.48, 24.0], [-6.0, 2.55, 25.43], [0.01, 3.75, 25.51], [-0.06, 0.08, 26.58], [-6.06, 3.39, 27.38], [0.02, 4.58, 27.74], [-5.42, 6.22, 41.16], [-2.15, 5.32, 40.8], [0.24, 5.1, 41.45], [-4.34, 4.13, 40.32], [-1.42, 0.05, 39.24], [-4.32, 5.92, 38.39], [-1.73, 5.47, 38.35], [1.33, 4.71, 37.72], [-3.66, 0.57, 36.46], [1.46, 6.45, 35.77], [-3.95, 5.99, 35.79], [-0.82, 5.21, 35.1], [-4.86, 4.42, 33.86], [-2.7, 0.31, 33.15], [1.83, 6.53, 33.19], [-2.99, 5.77, 32.54], [0.89, 4.93, 31.25], [-3.97, 4.19, 30.76], [-2.31, 0.44, 30.56], [-5.18, 6.28, 29.96], [-6.42, 2.9, 41.16], [-3.14, 2.0, 40.8], [-0.76, 1.77, 41.45], [-5.34, 0.8, 40.32], [-0.43, 3.38, 39.24], [-5.32, 2.59, 38.39], [-2.72, 2.14, 38.35], [0.34, 1.38, 37.72], [-2.66, 3.9, 36.46], [0.47, 3.12, 35.77], [-4.94, 2.66, 35.79], [-1.82, 1.88, 35.1], [-5.87, 1.1, 33.89], [-1.73, 3.64, 33.15], [0.82, 3.21, 33.2], [-4.02, 2.37, 32.53], [-0.08, 1.65, 31.27], [-4.87, 0.78, 30.53], [-1.45, 3.72, 30.52], [-6.08, 2.91, 30.0]], "relaxed_positions_A": [[-3.99, 1.5, 6.55], [-1.99, 2.65, 6.81], [-3.98, 5.94, 7.48], [-3.98, 2.26, 8.6], [-1.99, 3.42, 8.83], [-3.98, 0.48, 10.15], [-1.99, 1.7, 10.46], [-3.98, 4.76, 11.39], [-3.98, 1.14, 12.34], [-1.99, 2.31, 12.71], [-1.99, 6.02, 13.87], [-1.99, 0.54, 14.24], [-3.98, 3.57, 15.19], [-1.99, 6.6, 16.14], [-1.99, 1.12, 16.5], [-1.99, 4.83, 17.67], [-3.98, 6.0, 18.04], [-3.98, 2.38, 18.98], [-1.99, 5.41, 19.93], [-3.98, 6.58, 20.3], [-1.99, 3.64, 21.47], [-3.98, 4.81, 21.83], [-3.99, 1.19, 22.79], [-2.0, 4.3, 23.74], [-4.03, 5.45, 24.0], [-1.95, 2.64, 25.31], [-4.0, 3.68, 25.51], [-4.16, 0.39, 27.72], [-1.95, 3.5, 27.27], [-3.93, 4.5, 27.67], [-0.01, 1.5, 6.55], [-5.97, 2.65, 6.81], [0.0, 5.94, 7.48], [-0.0, 2.26, 8.6], [-5.97, 3.42, 8.83], [-0.0, 0.48, 10.15], [-5.97, 1.7, 10.46], [0.0, 4.76, 11.39], [0.0, 1.14, 12.34], [-5.97, 2.31, 12.71], [-5.97, 6.02, 13.87], [-5.97, 0.54, 14.24], [0.0, 3.57, 15.19], [-5.97, 6.6, 16.14], [-5.97, 1.12, 16.5], [-5.97, 4.83, 17.67], [0.0, 6.0, 18.04], [0.0, 2.38, 18.98], [-5.97, 5.41, 19.93], [0.0, 6.58, 20.3], [-5.97, 3.64, 21.47], [0.0, 4.81, 21.83], [0.0, 1.19, 22.73], [-5.97, 4.3, 23.69], [0.06, 5.5, 24.0], [-6.01, 2.58, 25.4], [-0.0, 3.77, 25.52], [-0.06, 0.07, 26.59], [-6.04, 3.42, 27.34], [0.0, 4.57, 27.76], [-5.45, 6.2, 41.24], [-2.17, 5.3, 40.89], [0.22, 5.08, 41.53], [-4.36, 4.11, 40.41], [-1.45, 0.03, 39.32], [-4.34, 5.9, 38.47], [-1.75, 5.45, 38.44], [1.31, 4.69, 37.8], [-3.68, 0.55, 36.55], [1.44, 6.43, 35.86], [-3.97, 5.97, 35.87], [-0.84, 5.19, 35.18], [-4.86, 4.4, 33.93], [-2.72, 0.28, 33.24], [1.82, 6.52, 33.25], [-2.99, 5.75, 32.62], [0.9, 4.93, 31.34], [-3.95, 4.17, 30.82], [-2.28, 0.46, 30.62], [-5.18, 6.23, 30.0], [-6.44, 2.88, 41.24], [-3.16, 1.98, 40.89], [-0.78, 1.75, 41.53], [-5.36, 0.78, 40.41], [-0.45, 3.36, 39.32], [-5.34, 2.57, 38.47], [-2.74, 2.12, 38.44], [0.32, 1.36, 37.8], [-2.69, 3.88, 36.55], [0.45, 3.1, 35.86], [-4.97, 2.64, 35.87], [-1.84, 1.86, 35.18], [-5.87, 1.08, 33.95], [-1.73, 3.61, 33.24], [0.82, 3.2, 33.26], [-4.01, 2.36, 32.59], [-0.04, 1.64, 31.33], [-4.85, 0.73, 30.57], [-1.41, 3.73, 30.61], [-6.04, 2.89, 30.06]], "largest_force_eV_per_A": 0.042}, "notes_on_the_results": {"warnings": ["Spin–orbit coupling may close or invert Bi₂O₂Te's gap, so its edges may be out by a few tenths of an eV.", "The Fermi level has reached r²SCAN's own conduction band, whose carriers hold it back, so the barriers are less sure. The edges are read just behind the relaxed atoms.", "The joined cell has rearranged, moving an atom of Te in Bi₂O₂Te by 1.2 Å, and another search could end elsewhere.", "The comparison with measurements had no search of the whole zone, and took every spin–orbit shift from r²SCAN, so it doesn't test how the edges of Bi₂O₂Te are found here."], "why_null": "Values of electron_barrier_eV, hole_barrier_eV and interface_dipole_eV that aren't known to be sound are left out."}, "run_times": ["structure search with the learned potential PET-MAD and D3 (100 atoms): 209 s on 16 vCPUs (AMD EPYC).", "r²SCAN+rVV10 potentials and edges of a bulk crystal in our DFT code (5 atoms): 5 s on 16 vCPUs (Intel Xeon).", "HSE06 band edges of a bulk crystal in our DFT code (5 atoms): 6 s on 16 vCPUs (AMD EPYC).", "r²SCAN+rVV10 relaxation of a slab in our DFT code, 3 runs (40 to 100 atoms): 138 to 250 s each on 16 vCPUs (Intel Xeon).", "r²SCAN+rVV10 single point of a slab in our DFT code, 3 runs (40 to 100 atoms): 53 to 327 s each on 16 vCPUs (Intel Xeon).", "HSE06 band edges of Bi₂O₂Te, at listed points and over the zone, in our DFT code (5 atoms): 12 s on 16 vCPUs (AMD EPYC).", "HSE06 band edges of Bi₂O₂Te over the zone, without and with spin–orbit coupling, each started from r²SCAN, in our DFT code (5 atoms): 234 s on 16 vCPUs (Intel Xeon)."]}